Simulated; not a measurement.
{"material": "R-3m BaSiF₆(10-10) on I-42d SiO₂(110)", "family": "junctions of semiconductors and insulators", "design": {"substrate": "SiO2 I-42d", "film": "BaSiF6", "fit": 1}, "method": "One abrupt interface between two stoichiometric slabs in vacuum, at 0 K, with the film strained to the substrate. Indices are on the axes of each space group's standard setting. Each crystal was relaxed beforehand in r²SCAN+rVV10 in VASP. The learned potential PET-MAD ranked its faces and endings, and with D3 chose the arrangement, and but for magnetic metals and some other magnets set the film's thinning and inner displacements and each slab's far face, which DFT holds as they are. r²SCAN+rVV10 in our DFT code (PAW, 480 eV, dipole correction) relaxed up to 6 Å on each side of the interface, and the same atoms of each slab alone, for up to three pairs of endings. The values are those of the pair with the highest work of separation less the cost of its two cuts, which is the potential's less what the bare slabs gain in DFT. That pair's bare substrate is then looked up in a table, made once beforehand, of the slabs that this library's calculations relaxed for the same cut of that face. The lowest in the same cell and on the same k-mesh is taken, unless one on another mesh, or in a smaller cell that tiles this one, is clearly lower. Any with more paired anions is passed over. The table's slab is run as it stands, in this cell and on this k-mesh, and here it's 0.98 J/m² lower than the search's own. So the work of separation, the substrate's bare levels and the dipole are that slab's. The bare film is the search's own, and may not be its lowest. The field that carries the joined cell's band edges to the interface is still fitted with the search's own slab. Band edges are those of the unstrained bulk crystals in HSE06, plus any spin–orbit shift, lined up by the atoms' potentials in each slab's middle, and followed to the interface along any field there. The spin–orbit shifts of BaSiF₆ are from r²SCAN in VASP.", "check_against_measurements": {"summary": "The valence offsets were compared with published measurements on 103 pairs, whatever face was measured, and the conduction offsets on 40, many of them derived from measured gaps. They were 0.91 and 0.93 eV off (root mean square). Half of the valence offsets were within 0.38 eV, but 19 missed by over 1 eV, and the worst by 3.9 eV. Sorted afterwards, those with a face that is said to be made neutral by a partly filled plane, or with a warning of a field, did no better than predicting no change, and those with a gap of over 6 eV were about 1.2 eV off. The work and the dipole are unchecked. About a fifth of the library was added after this comparison: most of its magnets, ordered alloys and semimetals, every crystal of over 24 atoms, and those with Pr, Nd or a noble gas.", "properties": {"valence offset": {"bar": "missed, with a mean error in a change of 0.92 eV, against a bar of 0.35 and 1.76 for predicting no change", "least_change_taken_as_resolved": "0.95 eV"}, "conduction offset": {"bar": "missed, with a mean error in a change of 0.70 eV, against a bar of 0.35 and 1.42 for predicting no change", "least_change_taken_as_resolved": "0.95 eV"}}}, "known_limit": "Our DFT code often warns that a k-mesh, which is shifted off Γ, lacks the crystal's symmetry. For 107 bulk crystals with that warning, the HSE06 gaps were within 0.1 eV of VASP's. Its effect on the slabs is untested.", "warnings": ["Nothing tests how far the two crystals would react in time, or whether this interface could be grown. Other faces, endings or oxygen contents can give very different values."], "caution": "Some of these results are doubtful; see the notes after them.", "substrate": {"formula": "SiO2", "space_group": "I-42d", "lattice_lengths_A": [4.886, 4.886, 7.298], "face": "(110)", "cells_in_the_ending": 1, "outer_planes_before_relaxing": "O, Si at 0.5 Å, O at 1.0 Å, O at 1.7 Å", "on_the_relaxed_bare_face": "each element's outermost atom lies at a depth of 0.0 Å for O and 1.2 Å for Si", "hse06_gap_eV": 7.83, "r2scan_rvv10_gap_without_spin_orbit_coupling_eV": 6.53, "spin_orbit_coupling_included": false, "bare_ionisation_energy_eV": 9.66, "bare_electron_affinity_eV": 1.83}, "film": {"formula": "BaSiF6", "space_group": "R-3m", "lattice_lengths_A": [7.131, 7.131, 6.939], "face": "(10-10)", "cells_in_the_ending": 1, "outer_planes_before_relaxing": "F, F₂ at 0.7 Å, BaSi at 1.4 Å, F₃ at 2.1 Å", "on_the_relaxed_bare_face": "each element's outermost atom lies at a depth of 0.0 Å for F, 1.3 Å for Si and 1.5 Å for Ba", "note": "The lattice lengths are the unstrained crystal's, and the bare levels the strained film's.", "hse06_gap_eV": 10.32, "r2scan_rvv10_gap_without_spin_orbit_coupling_eV": 8.84, "spin_orbit_coupling_included": true, "bare_ionisation_energy_eV": 10.54, "bare_electron_affinity_eV": 0.23}, "fit": "1 cell of BaSiF₆(10-10) on 2 of SiO₂(110), with [0001] along [1-10], in 50.4 Å² and 138 atoms; the film is strained by +2.3% and −0.4% in the plane and −0.3% along its normal", "values": {"valence_offset_eV": -0.44, "conduction_offset_eV": 2.04, "work_of_separation_J_per_m2": 0.79, "shortest_distance_across_A": 1.59, "interface_dipole_eV": 0.44, "alignment": "straddling (type I), with the lower conduction edge in SiO₂ and the higher valence edge in SiO₂"}, "standard_errors": {}, "definitions": {"valence_offset_eV": "The film's valence edge less the substrate's.", "conduction_offset_eV": "The film's conduction edge less the substrate's.", "work_of_separation_J_per_m2": "The energy to part the interface into two relaxed slabs, with the film still strained.", "shortest_distance_across_A": "The shortest distance between an atom of the substrate and one of the film.", "interface_dipole_eV": "How far joining raises the film's levels against the substrate's, from where a common vacuum level puts them."}, "search": ["the learned potential PET-MAD, with D3's dispersion, relaxed 32 placings, and has a work of separation of 1.58 J/m² for this one, against its own bare slabs", "SiO₂ ends, before relaxing and in one cell of its face, in O, Si at 0.5 Å, O at 1.0 Å, O at 1.7 Å", "BaSiF₆ ends, before relaxing and in one cell of its face, in F, F₂ at 0.7 Å, BaSi at 1.4 Å, F₃ at 2.1 Å"], "other_endings": [], "bonding": "shortest distance across 1.59 Å (F–Si, the film's atom first); contacts within 1.17 times their covalent radii and 0.7 Å of both atoms' shortest: F–Si 2.0 per nm² at 1.59 Å, Si–O 2.0 per nm² at 1.75 Å, Ba–O 2.0 per nm² at 3.17 Å, Ba–Si 2.0 per nm² at 3.44 Å", "structure": {"cell_A": [[4.75, 5.017, 0.0], [-5.3, 5.017, 0.0], [0.0, 0.0, 51.2]], "symbols": "O Si O O Si O O Si O O Si O O Si O O Si O O Si O O Si O O Si O O Si O O Si O O Si O O Si O O Si O O Si O O Si O O Si O O Si O O Si O O Si O O Si O O Si O F F F Ba Si F F F F F F Ba Si F F F F F F Ba Si F F F F F F Ba Si F F F F F F Ba Si F F F F F F Ba Si F F F F F F Ba Si F F F F F F Ba Si F F F F F F Ba Si F F F", "substrate_atoms": 66, "positions_from_the_learned_potential_A": [[0.73, 2.08, 6.63], [1.91, 2.48, 7.49], [2.5, 3.94, 7.77], [-2.57, 6.5, 8.45], [-2.77, 4.99, 8.98], [0.75, 4.74, 9.51], [3.26, 4.74, 10.21], [-5.29, 5.02, 10.73], [0.19, 1.53, 11.22], [0.05, 4.03, 11.97], [-0.14, 2.51, 12.46], [-1.92, 7.26, 12.95], [0.86, 2.24, 13.7], [2.38, 2.51, 14.19], [2.56, 4.03, 14.68], [-2.6, 6.54, 15.42], [-2.79, 5.02, 15.92], [0.73, 4.75, 16.41], [3.24, 4.75, 17.15], [-5.3, 5.02, 17.64], [0.19, 1.53, 18.13], [0.05, 4.03, 18.88], [-0.14, 2.51, 19.37], [-1.94, 7.27, 19.81], [0.87, 2.26, 20.63], [-2.89, 7.49, 21.12], [2.67, 4.0, 21.59], [-2.49, 6.52, 22.34], [-2.7, 5.02, 22.9], [0.86, 4.54, 23.31], [3.36, 4.93, 23.99], [-0.08, 0.71, 24.45], [-0.21, 2.3, 24.28], [0.45, 7.1, 6.63], [1.63, 7.49, 7.49], [-2.53, 3.94, 7.77], [2.46, 6.5, 8.45], [2.25, 4.99, 8.98], [-4.27, 4.74, 9.51], [-1.76, 4.74, 10.21], [-0.26, 5.02, 10.73], [-0.09, 6.55, 11.22], [-0.22, 9.05, 11.97], [-0.41, 7.53, 12.46], [-1.65, 2.24, 12.95], [0.59, 7.26, 13.7], [-2.65, 2.51, 14.19], [-2.46, 4.03, 14.68], [2.43, 6.54, 15.42], [2.24, 5.02, 15.92], [-4.3, 4.75, 16.41], [-1.79, 4.75, 17.15], [-0.27, 5.02, 17.64], [-0.09, 6.54, 18.13], [-0.22, 9.05, 18.88], [-0.41, 7.53, 19.37], [-1.66, 2.29, 19.88], [0.57, 7.22, 20.59], [2.05, 7.55, 21.08], [-2.66, 4.04, 21.6], [2.37, 6.53, 22.28], [2.28, 4.99, 22.79], [-4.1, 5.08, 23.72], [-1.66, 4.42, 23.96], [-0.17, 3.94, 24.39], [0.03, 4.42, 25.89], [0.86, 7.1, 44.57], [-1.61, 2.78, 43.9], [-3.3, 4.39, 43.9], [-0.8, 5.33, 43.09], [1.6, 7.87, 43.27], [0.04, 7.97, 42.54], [1.79, 6.31, 42.55], [0.45, 1.35, 42.49], [-2.48, 3.55, 41.82], [-2.58, 7.03, 41.94], [1.0, 3.64, 41.94], [3.58, 4.66, 41.16], [1.18, 2.11, 41.21], [-0.34, 2.25, 40.45], [-3.9, 5.61, 40.46], [-0.61, 5.52, 40.45], [1.91, 2.88, 39.88], [1.62, 6.16, 39.77], [-0.11, 7.79, 39.76], [-2.31, 3.74, 39.1], [0.08, 6.25, 39.08], [-1.48, 6.33, 38.4], [0.26, 4.72, 38.4], [3.63, 4.68, 38.41], [0.76, 6.97, 37.7], [-4.18, 5.34, 37.71], [-0.62, 1.93, 37.72], [1.94, 2.9, 37.03], [4.31, 5.41, 37.03], [2.76, 5.49, 36.35], [-0.81, 8.9, 36.34], [-2.19, 3.85, 36.36], [0.24, 1.12, 35.65], [0.05, 4.5, 35.66], [-1.69, 6.11, 35.66], [0.87, 7.08, 34.98], [-1.5, 4.57, 34.98], [-3.06, 4.66, 34.3], [-1.32, 3.04, 34.29], [2.05, 3.01, 34.31], [-0.82, 5.3, 33.6], [-1.02, 8.68, 33.61], [2.55, 5.27, 33.61], [0.35, 1.23, 32.93], [2.73, 3.74, 32.93], [1.17, 3.82, 32.24], [-2.39, 7.22, 32.24], [0.98, 7.19, 32.25], [3.41, 4.47, 31.55], [-1.53, 2.83, 31.56], [-3.27, 4.44, 31.56], [-0.72, 5.43, 30.84], [1.65, 7.92, 30.89], [0.12, 7.99, 30.19], [1.85, 6.39, 30.15], [0.42, 1.35, 30.22], [-2.4, 3.66, 29.55], [-2.63, 6.97, 29.57], [0.96, 3.64, 29.5], [3.49, 4.53, 28.74], [1.15, 2.06, 28.83], [-0.42, 2.15, 28.17], [-3.98, 5.51, 28.21], [-0.5, 5.37, 28.01], [1.88, 2.74, 27.48], [1.62, 6.03, 27.23], [-0.16, 7.69, 27.44], [-2.38, 3.75, 26.94], [0.04, 6.18, 26.59], [-1.51, 6.25, 26.06], [0.7, 6.87, 25.27], [0.05, 0.37, 25.99]], "relaxed_positions_A": [[0.73, 2.08, 6.63], [1.91, 2.48, 7.49], [2.5, 3.94, 7.77], [-2.57, 6.5, 8.45], [-2.77, 4.99, 8.98], [0.75, 4.74, 9.51], [3.26, 4.74, 10.21], [-5.29, 5.02, 10.73], [0.19, 1.53, 11.22], [0.05, 4.03, 11.97], [-0.14, 2.51, 12.46], [-1.92, 7.26, 12.95], [0.86, 2.24, 13.7], [2.38, 2.51, 14.19], [2.56, 4.03, 14.68], [-2.6, 6.54, 15.42], [-2.79, 5.02, 15.92], [0.73, 4.75, 16.41], [3.24, 4.75, 17.15], [-5.3, 5.02, 17.64], [0.19, 1.53, 18.13], [0.05, 4.03, 18.88], [-0.14, 2.51, 19.37], [-1.94, 7.25, 19.8], [0.89, 2.27, 20.62], [-2.87, 7.52, 21.09], [2.73, 4.02, 21.58], [-2.44, 6.53, 22.3], [-2.7, 5.04, 22.87], [0.87, 4.5, 23.28], [3.36, 4.98, 24.03], [-0.04, 0.73, 24.46], [-0.15, 2.33, 24.42], [0.45, 7.1, 6.63], [1.63, 7.49, 7.49], [-2.53, 3.94, 7.77], [2.46, 6.5, 8.45], [2.25, 4.99, 8.98], [-4.27, 4.74, 9.51], [-1.76, 4.74, 10.21], [-0.26, 5.02, 10.73], [-0.09, 6.55, 11.22], [-0.22, 9.05, 11.97], [-0.41, 7.53, 12.46], [-1.65, 2.24, 12.95], [0.59, 7.26, 13.7], [-2.65, 2.51, 14.19], [-2.46, 4.03, 14.68], [2.43, 6.54, 15.42], [2.24, 5.02, 15.92], [-4.3, 4.75, 16.41], [-1.79, 4.75, 17.15], [-0.27, 5.02, 17.64], [-0.09, 6.54, 18.13], [-0.22, 9.05, 18.88], [-0.41, 7.53, 19.37], [-1.65, 2.29, 19.9], [0.56, 7.2, 20.6], [2.04, 7.54, 21.1], [-2.69, 4.05, 21.6], [2.35, 6.54, 22.31], [2.32, 5.0, 22.8], [-4.12, 5.12, 23.63], [-1.65, 4.45, 23.94], [-0.15, 3.97, 24.4], [0.1, 4.53, 25.87], [0.83, 7.08, 44.56], [-1.64, 2.76, 43.89], [-3.34, 4.37, 43.88], [-0.84, 5.3, 43.08], [1.56, 7.84, 43.26], [-0.0, 7.95, 42.53], [1.75, 6.28, 42.54], [0.41, 1.33, 42.48], [-2.52, 3.52, 41.81], [-2.62, 7.01, 41.93], [0.97, 3.62, 41.93], [3.54, 4.63, 41.15], [1.14, 2.08, 41.2], [-0.38, 2.23, 40.44], [-3.94, 5.59, 40.44], [-0.65, 5.49, 40.44], [1.87, 2.85, 39.87], [1.58, 6.13, 39.75], [-0.15, 7.76, 39.75], [-2.35, 3.71, 39.09], [0.04, 6.22, 39.06], [-1.51, 6.3, 38.39], [0.22, 4.69, 38.39], [3.59, 4.66, 38.4], [0.72, 6.95, 37.69], [-4.22, 5.31, 37.7], [-0.66, 1.9, 37.71], [1.9, 2.88, 37.02], [4.27, 5.38, 37.02], [2.72, 5.47, 36.34], [-0.85, 8.87, 36.33], [-2.22, 3.82, 36.35], [0.21, 1.1, 35.64], [0.01, 4.47, 35.65], [-1.72, 6.08, 35.65], [0.83, 7.06, 34.97], [-1.54, 4.55, 34.97], [-3.1, 4.63, 34.28], [-1.36, 3.02, 34.28], [2.01, 2.99, 34.29], [-0.86, 5.28, 33.59], [-1.05, 8.65, 33.6], [2.51, 5.25, 33.6], [0.32, 1.2, 32.92], [2.69, 3.71, 32.92], [1.14, 3.79, 32.23], [-2.43, 7.2, 32.23], [0.94, 7.17, 32.24], [3.37, 4.44, 31.54], [-1.57, 2.8, 31.55], [-3.31, 4.41, 31.55], [-0.74, 5.39, 30.84], [1.63, 7.89, 30.88], [0.09, 7.99, 30.18], [1.82, 6.36, 30.17], [0.35, 1.33, 30.19], [-2.42, 3.6, 29.51], [-2.68, 6.95, 29.57], [0.88, 3.57, 29.51], [3.45, 4.49, 28.78], [1.08, 2.03, 28.83], [-0.46, 2.09, 28.09], [-4.02, 5.47, 28.23], [-0.6, 5.37, 28.05], [1.79, 2.72, 27.5], [1.6, 5.98, 27.27], [-0.14, 7.64, 27.43], [-2.49, 3.73, 26.91], [-0.0, 6.1, 26.63], [-1.58, 6.27, 26.08], [0.67, 6.93, 25.32], [0.19, 0.27, 25.97]], "largest_force_eV_per_A": 0.013}, "notes_on_the_results": {"warnings": ["The joined cell has rearranged, moving an atom of O in SiO₂ by 2.2 Å and an atom of F in BaSiF₆ by 3.6 Å, and another search could end elsewhere.", "The crystals have begun to react or mix, and the values include that. These atoms have lost at least half of their shortest bonds to their own crystal, and are bonded to the other: 1 F of BaSiF₆ (from Si to Si).", "Alone, the slab of SiO₂ has rearranged, moving an atom of O by 2.7 Å. Its bare levels are that slab's, and the work is measured against it.", "The method joins the film to the table's slab again only where under 0.5 J/m² of work is left, so this joined cell is the search's own, and may not be the lowest. A lower one would have a higher work, and could have another line-up and dipole.", "The comparison with measurements had each search's own bare slabs and joined cell, so it doesn't test a work that is found this way."]}, "run_times": ["structure search with the learned potential PET-MAD and D3 (138 atoms): 413 s on 16 vCPUs (AMD EPYC).", "r²SCAN+rVV10 potentials and edges of a bulk crystal in our DFT code, 2 runs (6 to 8 atoms): 6 to 7 s each on 16 vCPUs (AMD EPYC, Intel Xeon).", "HSE06 band edges of a bulk crystal in our DFT code, 2 runs (6 to 8 atoms): 8 s each on 16 vCPUs (AMD EPYC).", "r²SCAN+rVV10 relaxation of a slab in our DFT code, 3 runs (66 to 138 atoms): 41 to 320 s each on 16 vCPUs (Intel Xeon).", "r²SCAN+rVV10 single point of a slab in our DFT code, 3 runs (66 to 138 atoms): 24 to 143 s each on 16 vCPUs (AMD EPYC, Intel Xeon).", "r²SCAN+rVV10 single point of the table's slab in our DFT code (66 atoms): 62 s on 16 vCPUs (Intel Xeon).", "HSE06 band edges of SiO₂, at listed points and over the zone, in our DFT code (6 atoms): 9 s on 16 vCPUs (AMD EPYC).", "HSE06 band edges of BaSiF₆, at listed points and over the zone, in our DFT code (8 atoms): 10 s on 16 vCPUs (Intel Xeon)."]}